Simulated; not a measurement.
{"series": "Ordered monolayers: R–SH → RS* + ½ H₂; bare Cu(111); 5.21 molecules per nm²", "what_changes": "the tail", "about": "These values are gathered from the members' own records, and the series may have further members that aren't given here. A pair of members is compared in the methods that have both. The methods disagree on it if two put it in opposite orders, each by more than any stated margin, and it's otherwise too close to tell if one is within that margin. Signs are counted likewise. A percentage is null where the mean size is within the margin. Agreement between methods doesn't show that they're right.", "quantities": [{"quantity": "the energy of the equation, per molecule, in eV"}, {"quantity": "the change of work function, in eV", "methods_and_checks": ["Plane-wave PAW DFT in VASP 6.6.1, at 0 K with no vibrations. rev-vdW-DF2 relaxed the structures, and r²SCAN+rVV10, optB88-vdW and BEEF-vdW are single points on those. These calculations missed our marks against measured monolayers, as their changes of work function are off by 69 to 87%, mostly too negative, and their energies are unchecked. A second, harder search of 55 random layers found a packing over 0.1 eV lower for 3 of them, by up to 0.3 eV (16%). It moved their changes of work function, which depend strongly on the packing, by about 0.14 eV (12%) on average, and by up to 1.6 eV."], "members": [{"member": "R = ethyl", "rev-vdW-DF2": -1.44, "r²SCAN+rVV10": -1.49, "optB88-vdW": -1.36, "BEEF-vdW": -1.25}, {"member": "R = butyl", "rev-vdW-DF2": -1.46, "r²SCAN+rVV10": -1.5, "optB88-vdW": -1.4, "BEEF-vdW": -1.28}, {"member": "R = phenyl", "note": "This layer is overcrowded: in rev-vdW-DF2 that of 4.55 per nm², at -1.34 eV a molecule, is lower even per area.", "rev-vdW-DF2": -1.58, "r²SCAN+rVV10": -1.65, "optB88-vdW": -1.51, "BEEF-vdW": -1.41}, {"member": "R = benzyl", "note": "This layer is overcrowded: in rev-vdW-DF2 that of 4.55 per nm², at -1.56 eV a molecule, is lower even per area.", "rev-vdW-DF2": -1.29, "r²SCAN+rVV10": -1.32, "optB88-vdW": -1.27, "BEEF-vdW": -1.13}, {"member": "R = octyl", "rev-vdW-DF2": -1.4, "r²SCAN+rVV10": -1.45, "optB88-vdW": -1.3, "BEEF-vdW": -1.22}, {"member": "R = 11-aminoundecyl", "rev-vdW-DF2": -1.02, "r²SCAN+rVV10": -1.08, "optB88-vdW": -1.0, "BEEF-vdW": -0.85}, {"member": "R = 11-hydroxyundecyl", "rev-vdW-DF2": -0.18, "r²SCAN+rVV10": -0.24, "optB88-vdW": -0.12, "BEEF-vdW": -0.01}, {"member": "R = undec-10-enyl", "rev-vdW-DF2": -1.11, "r²SCAN+rVV10": -1.15, "optB88-vdW": -1.08, "BEEF-vdW": -0.94}, {"member": "R = undecyl", "rev-vdW-DF2": -1.46, "r²SCAN+rVV10": -1.5, "optB88-vdW": -1.41, "BEEF-vdW": -1.29}, {"member": "R = biphenyl-4-yl", "note": "This layer is overcrowded: in rev-vdW-DF2 that of 4.55 per nm², at -1.65 eV a molecule, is lower even per area.", "rev-vdW-DF2": -1.62, "r²SCAN+rVV10": -1.67, "optB88-vdW": -1.48, "BEEF-vdW": -1.43}, {"member": "R = dodecyl", "rev-vdW-DF2": -1.44, "r²SCAN+rVV10": -1.49, "optB88-vdW": -1.33, "BEEF-vdW": -1.27}, {"member": "R = octadecyl", "rev-vdW-DF2": -1.46, "r²SCAN+rVV10": -1.5, "optB88-vdW": -1.43, "BEEF-vdW": -1.28}], "agreement": {"margin": 0.3, "all methods": {"on_each_member's_sign": {"agree": 11, "disagree": 0, "too_close_to_tell": 1}, "on_each_pair's_order": {"agree": 23, "disagree": 0, "too_close_to_tell": 43}}, "r²SCAN+rVV10 against rev-vdW-DF2": {"on_each_member's_sign": {"agree": 11, "disagree": 0, "too_close_to_tell": 1}, "on_each_pair's_order": {"agree": 27, "disagree": 0, "too_close_to_tell": 39}, "mean_difference": -0.0483, "mean_absolute_difference_as_percent_of_the_mean_size": 3.8, "mean_absolute_difference_in_changes_between_members_as_percent_of_their_mean_size": 3.4}, "optB88-vdW against rev-vdW-DF2": {"on_each_member's_sign": {"agree": 11, "disagree": 0, "too_close_to_tell": 1}, "on_each_pair's_order": {"agree": 23, "disagree": 0, "too_close_to_tell": 43}, "mean_difference": 0.0642, "mean_absolute_difference_as_percent_of_the_mean_size": 5.0, "mean_absolute_difference_in_changes_between_members_as_percent_of_their_mean_size": 12.0}, "BEEF-vdW against rev-vdW-DF2": {"on_each_member's_sign": {"agree": 11, "disagree": 0, "too_close_to_tell": 1}, "on_each_pair's_order": {"agree": 26, "disagree": 0, "too_close_to_tell": 40}, "mean_difference": 0.175, "mean_absolute_difference_as_percent_of_the_mean_size": 13.6, "mean_absolute_difference_in_changes_between_members_as_percent_of_their_mean_size": 2.7}}}]}